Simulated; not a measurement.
{"material": "Fm-3m NiO(100) on Pnma CaZrO₃(010)", "family": "junctions of semiconductors and insulators", "design": {"substrate": "CaZrO3", "film": "NiO", "fit": 1}, "method": "One abrupt interface between two stoichiometric slabs in vacuum, at 0 K, with the film strained to the substrate. Indices are on the axes of each space group's standard setting. Each crystal was relaxed beforehand in r²SCAN+rVV10 in VASP. The learned potential PET-MAD ranked its faces and endings, and with D3 chose the arrangement, and but for magnetic metals and some other magnets set the film's thinning and inner displacements and each slab's far face, which DFT holds as they are. r²SCAN+rVV10 in our DFT code (PAW, 480 eV, dipole correction) relaxed up to 6 Å on each side of the interface, and the same atoms of each slab alone, for up to three pairs of endings. The values are those of the pair with the highest work of separation less the cost of its two cuts, which is the potential's less what the bare slabs gain in DFT. Band edges are those of the unstrained bulk crystals in HSE06, plus any spin–orbit shift from r²SCAN in VASP, lined up by the atoms' potentials in each slab's middle, and followed to the interface along any field there.", "check_against_measurements": {"summary": "The valence offsets were compared with published measurements on 103 pairs, whatever face was measured, and the conduction offsets on 40, many of them derived from measured gaps. They were 0.91 and 0.93 eV off (root mean square). Half of the valence offsets were within 0.38 eV, but 19 missed by over 1 eV, and the worst by 3.9 eV. Sorted afterwards, those with a face that is said to be made neutral by a partly filled plane, or with a warning of a field, did no better than predicting no change, and those with a gap of over 6 eV were about 1.2 eV off. The work and the dipole are unchecked. About a fifth of the library was added after this comparison: most of its magnets, ordered alloys and semimetals, every crystal of over 24 atoms, and those with Pr, Nd or a noble gas.", "properties": {"valence offset": {"bar": "missed, with a mean error in a change of 0.92 eV, against a bar of 0.35 and 1.76 for predicting no change", "least_change_taken_as_resolved": "0.95 eV"}, "conduction offset": {"bar": "missed, with a mean error in a change of 0.70 eV, against a bar of 0.35 and 1.42 for predicting no change", "least_change_taken_as_resolved": "0.95 eV"}}}, "known_limit": "Our DFT code often warns that a k-mesh, which is shifted off Γ, lacks the crystal's symmetry. For 107 bulk crystals with that warning, the HSE06 gaps were within 0.1 eV of VASP's. Its effect on the slabs is untested.", "warnings": ["HSE06 can miss a magnet's gap by over 1 eV. It makes those of iron(III)'s and chromium(III)'s oxides too wide, and those of manganese(II)'s compounds too narrow.", "Nothing tests how far the two crystals would react in time, or whether this interface could be grown. Other faces, endings or oxygen contents can give very different values."], "substrate": {"formula": "CaZrO3", "space_group": "Pnma", "lattice_lengths_A": [5.766, 7.999, 5.572], "face": "(010)", "cells_in_the_ending": 1, "outer_planes_before_relaxing": "O₂, Zr₂ at 0.5 Å, O₂ at 0.9 Å, Ca₂O₂ at 2.5 Å", "on_the_relaxed_bare_face": "each element's outermost atom lies at a depth of 0.0 Å for O, 0.4 Å for Zr and 2.2 Å for Ca", "hse06_gap_eV": 5.63, "r2scan_rvv10_gap_without_spin_orbit_coupling_eV": 4.57, "spin_orbit_coupling_included": true, "bare_ionisation_energy_eV": 7.04, "bare_electron_affinity_eV": 1.41}, "film": {"formula": "NiO", "space_group": "Fm-3m", "lattice_lengths_A": [4.149, 4.149, 4.149], "face": "(100)", "cells_in_the_ending": 1, "outer_planes_before_relaxing": "Ni₂O₂, Ni₂O₂ at 2.1 Å", "on_the_relaxed_bare_face": "each element's outermost atom lies at a depth of 0.0 Å for O and 0.0 Å for Ni", "space_group_note": "The group is that without the spins. The cell was relaxed in a magnetic order of lower symmetry.", "note": "The lattice lengths are the unstrained crystal's, and the bare levels the strained film's.", "hse06_gap_eV": 4.63, "r2scan_rvv10_gap_without_spin_orbit_coupling_eV": 2.4, "spin_orbit_coupling_included": false, "bare_ionisation_energy_eV": 6.0, "bare_electron_affinity_eV": 1.37}, "fit": "2 cells of NiO(100) on 1 of CaZrO₃(010), with [01-1] along [001], in 32.1 Å² and 122 atoms; the film is strained by −1.8% and −5.0% in the plane and +2.0% along its normal", "values": {"valence_offset_eV": 0.99, "conduction_offset_eV": -0.02, "work_of_separation_J_per_m2": 1.86, "shortest_distance_across_A": 2.05, "interface_dipole_eV": -0.05, "alignment": "between types I and II, as the two conduction edges are nearly level"}, "standard_errors": {}, "definitions": {"valence_offset_eV": "The film's valence edge less the substrate's.", "conduction_offset_eV": "The film's conduction edge less the substrate's.", "work_of_separation_J_per_m2": "The energy to part the interface into two relaxed slabs, with the film still strained.", "shortest_distance_across_A": "The shortest distance between an atom of the substrate and one of the film.", "interface_dipole_eV": "How far joining raises the film's levels against the substrate's, from where a common vacuum level puts them."}, "search": ["the learned potential PET-MAD, with D3's dispersion, relaxed 32 placings of 2 pairs of endings, and has a work of separation of 1.81 J/m² for this one", "CaZrO₃ ends, before relaxing and in one cell of its face, in O₂, Zr₂ at 0.5 Å, O₂ at 0.9 Å, Ca₂O₂ at 2.5 Å", "NiO ends, before relaxing and in one cell of its face, in Ni₂O₂, Ni₂O₂ at 2.1 Å", "the potential has no spin, and was given Mg in place of Ni"], "other_endings": ["in the same DFT with CaZrO₃ ending in Ca₂O₂, O₂ at 1.5 Å, Zr₂ at 2.0 Å, O₂ at 2.5 Å, which ranks 0.72 J/m² behind: valence offset +1.29 eV, conduction offset +0.28 eV, dipole +1.43 eV and work of separation 1.15 J/m², with a bare ionisation energy of 5.85 eV for CaZrO₃ and Ni–O nearest across (its joined cell's furthest atom, of Ni, moved 0.48 Å)"], "bonding": "shortest distance across 2.05 Å (Ni–O, the film's atom first); contacts within 1.17 times their covalent radii and 0.7 Å of both atoms' shortest: Ni–O 6.2 per nm² at 2.05 Å, O–Zr 6.2 per nm² at 2.31–2.32 Å", "magnetism": ["bulk NiO is antiferromagnetic, with 1.6 µB on Ni, which came lowest from 3 collinear starts in VASP's r²SCAN before it was relaxed, by 170 meV for each magnetic atom; longer and non-collinear orders weren't tried, and the real crystal's may differ", "in our DFT code's spheres, which differ from VASP's, its magnetic atoms nearest the interface have 1.5 to 1.6 µB on Ni, against 1.5 µB on Ni at the bare face; inside the slab they have 1.5 µB on Ni", "NiO's cells are counted as magnetic ones, and its slab's moments needn't cancel", "with spins started as in the bulk, the joined cell has 0.0 µB, and its parts 0.0"], "moments_of_the_structures_atoms_bohr_magnetons": [-0.0, 0.0, -0.0, -0.0, 0.0, 0.0, -0.0, -0.0, 0.0, 0.0, -0.0, -0.0, -0.0, -0.0, -0.0, -0.0, -0.0, 0.0, -0.0, 0.0, 0.0, 0.0, 0.0, -0.0, 0.0, 0.0, 0.0, 0.0, 0.0, 0.0, 0.0, -0.0, 0.0, -0.0, 0.0, 0.0, 0.0, 0.0, -0.0, -0.0, 0.0, 0.0, 0.0, 0.0, -0.03, -0.03, 0.0, 0.0, 0.05, 0.05, 1.53, 0.06, -1.53, -0.06, 1.55, -0.03, -1.55, 0.03, 1.54, -0.0, -1.54, 0.0, 1.54, -0.0, -1.54, 0.0, 1.54, -0.0, -1.54, -0.0, 1.54, 0.0, -1.54, 0.0, 1.53, 0.01, -1.54, 0.01, 1.55, -0.01, -1.54, -0.03, 1.56, -0.07, -1.51, 0.04, 1.53, 0.06, -1.53, -0.06, 1.55, -0.03, -1.55, 0.03, 1.54, -0.0, -1.54, 0.0, 1.54, -0.0, -1.54, 0.0, 1.54, 0.0, -1.54, 0.0, 1.54, 0.0, -1.54, -0.0, 1.53, -0.01, -1.54, -0.02, 1.54, -0.01, -1.55, -0.03, 1.56, -0.03, -1.51, 0.07], "structure": {"cell_A": [[5.572, 0.0, 0.0], [0.0, 5.766, 0.0], [0.0, 0.0, 51.2]], "symbols": "Ca Ca O O O O Zr Zr O O Ca Ca O O O O Zr Zr O O Ca Ca O O O O Zr Zr O O Ca Ca O O O O Zr Zr O O Ca Ca O O O O Zr Zr O O Ni O Ni O Ni O Ni O Ni O Ni O Ni O Ni O Ni O Ni O Ni O Ni O Ni O Ni O Ni O Ni O Ni O Ni O Ni O Ni O Ni O Ni O Ni O Ni O Ni O Ni O Ni O Ni O Ni O Ni O Ni O Ni O Ni O Ni O Ni O Ni O", "substrate_atoms": 50, "positions_from_the_learned_potential_A": [[2.93, 0.35, 7.0], [5.43, 3.23, 7.0], [3.32, 2.58, 6.82], [5.04, 5.46, 6.82], [1.05, 1.76, 8.34], [1.74, 4.64, 8.34], [0.02, 0.01, 8.75], [2.77, 2.89, 8.75], [4.54, 3.95, 9.17], [3.82, 1.06, 9.18], [2.84, 5.46, 10.8], [5.51, 2.58, 10.8], [2.19, 3.13, 10.8], [0.6, 0.25, 10.8], [3.88, 1.15, 12.33], [4.48, 4.03, 12.33], [2.79, 2.88, 12.78], [0.0, 0.0, 12.78], [1.69, 4.61, 13.23], [1.1, 1.73, 13.23], [2.71, 0.3, 14.78], [0.08, 3.18, 14.78], [3.38, 2.64, 14.78], [4.97, 5.53, 14.78], [1.1, 1.73, 16.33], [1.69, 4.61, 16.33], [0.0, 0.0, 16.78], [2.79, 2.88, 16.78], [4.48, 4.03, 17.23], [3.88, 1.15, 17.23], [2.86, 5.46, 18.78], [5.5, 2.58, 18.78], [2.19, 3.12, 18.78], [0.6, 0.24, 18.78], [3.9, 1.16, 20.31], [4.46, 4.04, 20.31], [2.78, 2.86, 20.76], [0.01, 5.74, 20.75], [1.68, 4.59, 21.27], [1.11, 1.71, 21.27], [2.69, 0.25, 22.85], [0.1, 3.14, 22.85], [3.4, 2.64, 22.76], [4.96, 5.52, 22.76], [1.22, 1.59, 24.38], [1.57, 4.47, 24.38], [5.51, 0.01, 24.69], [2.85, 2.89, 24.69], [4.42, 4.07, 25.09], [3.93, 1.18, 25.09], [4.17, 1.38, 44.37], [5.56, 2.82, 44.38], [1.38, 1.38, 44.37], [2.78, 2.82, 44.38], [5.56, 2.82, 42.23], [1.39, 1.38, 42.21], [2.78, 2.82, 42.23], [4.17, 1.38, 42.21], [1.38, 1.38, 40.09], [2.78, 2.82, 40.07], [4.17, 1.38, 40.09], [5.56, 2.82, 40.07], [2.78, 2.82, 37.94], [4.17, 1.38, 37.94], [5.56, 2.82, 37.94], [1.39, 1.38, 37.94], [4.18, 1.38, 35.82], [5.57, 2.82, 35.82], [1.39, 1.38, 35.82], [2.78, 2.82, 35.82], [0.0, 2.82, 33.71], [1.39, 1.38, 33.71], [2.79, 2.82, 33.71], [4.18, 1.38, 33.71], [1.39, 1.38, 31.56], [2.79, 2.82, 31.57], [4.18, 1.38, 31.56], [0.0, 2.82, 31.58], [2.79, 2.83, 29.44], [4.18, 1.38, 29.43], [5.56, 2.82, 29.39], [1.39, 1.38, 29.42], [4.16, 1.38, 27.12], [0.0, 2.81, 27.38], [1.4, 1.39, 27.28], [2.74, 2.84, 27.02], [4.17, 4.26, 44.37], [5.56, 5.71, 44.38], [1.38, 4.26, 44.37], [2.78, 5.71, 44.38], [5.56, 5.71, 42.23], [1.39, 4.26, 42.21], [2.78, 5.71, 42.23], [4.17, 4.26, 42.21], [1.38, 4.26, 40.09], [2.78, 5.71, 40.07], [4.17, 4.26, 40.09], [5.56, 5.71, 40.07], [2.78, 5.71, 37.94], [4.17, 4.26, 37.94], [5.56, 5.71, 37.94], [1.39, 4.26, 37.94], [4.18, 4.26, 35.82], [5.57, 5.71, 35.82], [1.39, 4.26, 35.82], [2.78, 5.71, 35.82], [0.0, 5.71, 33.71], [1.39, 4.26, 33.71], [2.79, 5.71, 33.71], [4.18, 4.26, 33.71], [1.39, 4.26, 31.56], [2.79, 5.71, 31.58], [4.18, 4.26, 31.56], [0.0, 5.71, 31.57], [2.8, 5.7, 29.39], [4.18, 4.26, 29.43], [5.56, 5.71, 29.44], [1.39, 4.26, 29.42], [4.2, 4.26, 27.12], [0.04, 5.72, 27.02], [1.39, 4.27, 27.28], [2.78, 5.7, 27.38]], "relaxed_positions_A": [[2.93, 0.35, 7.0], [5.43, 3.23, 7.0], [3.32, 2.58, 6.82], [5.04, 5.46, 6.82], [1.05, 1.76, 8.34], [1.74, 4.64, 8.34], [0.02, 0.01, 8.75], [2.77, 2.89, 8.75], [4.54, 3.95, 9.17], [3.82, 1.06, 9.18], [2.84, 5.46, 10.8], [5.51, 2.58, 10.8], [2.19, 3.13, 10.8], [0.6, 0.25, 10.8], [3.88, 1.15, 12.33], [4.48, 4.03, 12.33], [2.79, 2.88, 12.78], [0.0, 0.0, 12.78], [1.69, 4.61, 13.23], [1.1, 1.73, 13.23], [2.71, 0.3, 14.78], [0.08, 3.18, 14.78], [3.38, 2.64, 14.78], [4.97, 5.53, 14.78], [1.1, 1.73, 16.33], [1.69, 4.61, 16.33], [0.0, 0.0, 16.78], [2.79, 2.88, 16.78], [4.48, 4.03, 17.23], [3.88, 1.15, 17.23], [2.86, 5.46, 18.78], [5.5, 2.58, 18.78], [2.19, 3.12, 18.78], [0.6, 0.24, 18.78], [3.9, 1.17, 20.32], [4.46, 4.05, 20.32], [2.78, 2.87, 20.79], [0.01, 5.76, 20.79], [1.69, 4.61, 21.27], [1.1, 1.73, 21.27], [2.7, 0.27, 22.88], [0.09, 3.15, 22.88], [3.38, 2.67, 22.8], [4.98, 5.55, 22.8], [1.22, 1.61, 24.38], [1.57, 4.49, 24.38], [5.53, 0.03, 24.77], [2.83, 2.92, 24.77], [4.44, 4.07, 25.1], [3.92, 1.19, 25.1], [4.15, 1.37, 44.25], [5.54, 2.82, 44.26], [1.36, 1.37, 44.25], [2.76, 2.82, 44.26], [5.54, 2.82, 42.11], [1.37, 1.37, 42.09], [2.76, 2.82, 42.11], [4.15, 1.37, 42.09], [1.36, 1.37, 39.97], [2.76, 2.82, 39.95], [4.15, 1.37, 39.97], [5.54, 2.82, 39.95], [2.76, 2.82, 37.82], [4.15, 1.37, 37.82], [5.54, 2.82, 37.82], [1.37, 1.37, 37.82], [4.16, 1.37, 35.7], [5.55, 2.82, 35.7], [1.37, 1.37, 35.7], [2.76, 2.82, 35.7], [-0.02, 2.82, 33.59], [1.38, 1.37, 33.59], [2.77, 2.82, 33.59], [4.16, 1.37, 33.59], [1.39, 1.37, 31.47], [2.78, 2.82, 31.45], [4.17, 1.37, 31.46], [-0.01, 2.82, 31.48], [2.79, 2.81, 29.33], [4.18, 1.37, 29.33], [5.57, 2.81, 29.35], [1.4, 1.37, 29.35], [4.16, 1.35, 27.13], [0.02, 2.79, 27.33], [1.41, 1.37, 27.26], [2.75, 2.83, 27.08], [4.15, 4.26, 44.25], [5.54, 5.7, 44.26], [1.36, 4.26, 44.25], [2.76, 5.7, 44.26], [5.54, 5.7, 42.11], [1.37, 4.26, 42.09], [2.76, 5.7, 42.11], [4.15, 4.26, 42.09], [1.36, 4.26, 39.97], [2.76, 5.7, 39.95], [4.15, 4.26, 39.97], [5.54, 5.7, 39.95], [2.76, 5.7, 37.82], [4.15, 4.26, 37.82], [5.54, 5.7, 37.82], [1.37, 4.26, 37.82], [4.16, 4.26, 35.7], [5.55, 5.7, 35.7], [1.37, 4.26, 35.7], [2.76, 5.7, 35.7], [-0.02, 5.7, 33.59], [1.38, 4.26, 33.59], [2.77, 5.7, 33.59], [4.16, 4.26, 33.59], [1.39, 4.26, 31.47], [2.78, 5.7, 31.48], [4.17, 4.26, 31.46], [-0.01, 5.7, 31.46], [2.8, 5.69, 29.34], [4.18, 4.25, 29.33], [5.57, 5.7, 29.34], [1.39, 4.25, 29.35], [4.21, 4.24, 27.13], [0.05, 5.71, 27.07], [1.39, 4.26, 27.26], [2.78, 5.67, 27.32]], "largest_force_eV_per_A": 0.058}, "run_times": ["structure search with the learned potential PET-MAD and D3 (122 atoms): 165 s on 16 vCPUs (Intel Xeon).", "r²SCAN+rVV10 potentials and edges of a bulk crystal in our DFT code, 2 runs (4 to 20 atoms): 6 to 7 s each on 16 vCPUs (AMD EPYC).", "HSE06 band edges of a bulk crystal in our DFT code (20 atoms): 22 s on 60 vCPUs (AMD EPYC).", "HSE06 band edges of a bulk crystal in our DFT code (4 atoms): 9 s on 16 vCPUs (AMD EPYC).", "r²SCAN+rVV10 relaxation of a slab in our DFT code, 5 runs (50 to 122 atoms): 39 to 1,531 s each on 16 vCPUs (AMD EPYC, Intel Xeon).", "r²SCAN+rVV10 single point of a slab in our DFT code, 5 runs (50 to 122 atoms): 29 to 347 s each on 16 vCPUs (AMD EPYC, Intel Xeon)."]}